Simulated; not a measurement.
{"formula": "Sr2AgO2F", "space_group": "R-3m", "property": "orbital make-up of the electronic states", "method": {"name": "r²SCAN, with Löwdin's projections of the states", "program": "our DFT code", "known_error": "In our tests on 61 crystals, our DFT code and VASP agreed within 0.05 eV on a centre and 1 point on a share nine times in ten, but another choice of orbitals often changes a share by 10 to 60% of itself, and typically moves a centre by 0.1 eV, or by 0.3 for an early metal's d and 0.7 for a metal's p."}, "notes": ["Our DFT code projects the states on free atoms' orbitals, made orthogonal by Löwdin's method, and our own script averages over energy, so counts and shares are approximate.", "A shell's centre is the mean energy of the middle 80% of its filled states, over all its element's atoms, and its marks are the means around their 10% and 90% points. Its count includes its share of the bonds, so a formally empty shell has one too.", "What a shell has below the lowest energy that is counted, as in the 2s bands of N, O and F, is left out, so its count can be short.", "Energies are from the valence-band top, and states are counted down to −12 eV. A shell may have gaps between its marks, so its centre is a mean and needn't be a level. Weight in a distant band can pull a mark far out, and the centre too.", "The shares of the highest filled and the lowest empty state are means over any states that are degenerate with them. Those within 0.3 eV can differ, since a flatter band nearby can outweigh that state.", "The empty d shell of Sr is projected on for the shares, and not for the counts.", "The d shell of Sr is wide enough to take in part of the neighbours' states, so its weight in the filled states can be too high.", "The remaining notes are on the crystal's structure and ground state.", "r²SCAN puts Cu's and Ag's filled d levels too high, so such a compound's gap is typically 0.8 to 1.5 eV too narrow, and can close."], "caution": "Some of these results are doubtful; see the notes after them.", "values": {"filled_shells": {"Ag 4d": {"electrons_per_atom": 9.7, "centre_eV": -2.41, "lower_mark_eV": -3.5, "upper_mark_eV": -0.3}, "O 2p": {"electrons_per_atom": 5.3, "centre_eV": -1.4, "lower_mark_eV": -3.5, "upper_mark_eV": -0.1}, "F 2p": {"electrons_per_atom": 5.8, "centre_eV": -4.36, "lower_mark_eV": -4.6, "upper_mark_eV": -4.1}}, "shares_within_0.3_eV_of_the_valence_band_top_percent": {"O 2p": 57, "Ag 4d": 30, "Sr 4d": 6, "the rest": 7}, "shares_within_0.3_eV_of_the_conduction_band_bottom_percent": {"O 2p": 15, "Ag 4d": 14, "Sr 4d": 6, "F 2p": 1, "the rest": 64}, "shares_of_the_highest_filled_state_percent": {"O 2p": 45, "Ag 4d": 35, "Sr 4d": 2, "the rest": 17}, "shares_of_the_lowest_empty_state_percent": {"Ag 4d": 15, "O 2p": 13, "Sr 4d": 2, "the rest": 70}}, "structure": {"cell": {"a": 3.905, "c": 26.203}, "sites": [["Ag", "3a", 0, 0, 0], ["Sr", "6c", 0, 0, 0.2283], ["O", "6c", 0, 0, 0.0778], ["F", "3b", 0, 0, 0.5]], "relaxed_in": "r²SCAN", "starting_structure": "a guess, made by putting other elements into a structure that a learned potential had relaxed, and scaling its cell"}, "ground_state": {"method": "r²SCAN", "program": "our DFT code", "energy_above_hull_meV_per_atom": 84, "magnetic_order": "none"}, "notes_on_the_results": {"notes": ["The rest of the states lies in shells that aren't named, such as most elements' outer s, or in no orbital, as between the atoms. At the conduction-band bottom it is so large that the named shells are a poor description. Most metals' empty p shells aren't projected on, so their neighbours' counts and shares take in part of that weight."]}, "run_times": {"this_property": ["Our DFT code, r²SCAN single point with density of states, 2 runs (6 atoms, 8×8×8 k-mesh, 17×17×17 k-mesh for the density of states): 15 to 17 s each on 16 vCPUs (AMD EPYC).", "Of these, the runs added for the analysis of the shells (methods run: r²SCAN) used 4.0 vCPU-minutes.", "Of these, the runs added for the analysis of the band edges (methods run: r²SCAN) used 4.5 vCPU-minutes.", "A calculation may also rest on runs that weren't added for it."]}}